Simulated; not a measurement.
{"material": "P-6m2 TaN(11-20) on Pnma SrCaSn(001)", "family": "metals on semiconductors and insulators", "design": {"substrate": "SrCaSn", "film": "TaN P-6m2", "fit": 1}, "method": "One abrupt interface between two stoichiometric slabs in vacuum, at 0 K, with the film strained to the substrate. Indices are on the axes of each space group's standard setting. Each crystal was relaxed beforehand in r²SCAN+rVV10 in VASP. The learned potential PET-MAD ranked its faces and endings, and with D3 chose the arrangement, and but for magnetic metals and some other magnets set the film's thinning and inner displacements and each slab's far face, which DFT holds as they are. r²SCAN+rVV10 in our DFT code (PAW, 480 eV, dipole correction) relaxed up to 6 Å on each side of the interface, and the same atoms of each slab alone, for up to three pairs of endings. The values are those of the pair with the highest work of separation less the cost of its two cuts, which is the potential's less what the bare slabs gain in DFT. Band edges are those of the unstrained bulk crystals in HSE06, plus any spin–orbit shift from r²SCAN in VASP, lined up by the atoms' potentials in each slab's middle, and followed to the interface along any field there.", "check_against_measurements": {"summary": "The barriers were compared with published measurements on 249 pairs, whatever face was measured and with a pair's two barriers related by its measured gap, and were 0.45 eV off for electrons and 0.53 for holes (root mean square), with the largest misses on wide gaps. Their differences between two substrates under one metal beat predicting none, though for electrons only narrowly without the gaps of over 5 eV, but those between two metals on one substrate didn't: they were 0.44 eV off against 0.38, though 70% of those measured at 0.2 eV or more had the right sign. The works were compared with those of 62 pairs, mostly from liquid drops on ceramics or glass and then raised by 28% (the median by which the solid metals' calculated surface energies exceed their liquids' measured surface tensions), and were 0.76 J/m² too high on average, most of all on nitrides, SiC and diamond, and their differences were worse than predicting none (1.04 against 0.54 J/m²). The dipole is unchecked. Where two metals' barriers were calculated to differ by 0.65 eV or more, the measured difference was typically a third of that, so a ranking of metals is the calculation's, and may not hold in real contacts. The 25 electron barriers that were calculated at 0.6 eV or less, with 1.5 eV or more for holes, were 0.5 eV too low on average. About a fifth of the library was added after this comparison: most of its magnets, ordered alloys and semimetals, every crystal of over 24 atoms, and those with Pr, Nd or a noble gas. Eleven electron barriers with those metals, seven of them Cr's, were then 0.77 eV off, or 0.43 without Cr on BN, which was 2.2 eV too low. Three more were stopped unfinished.", "properties": {"electron barrier": {"bar": "missed, with an error in a change of substrate of 0.63 eV, against a bar of 0.40 and 1.31 for predicting no change", "least_change_taken_as_resolved": "0.65 eV"}, "hole barrier": {"bar": "missed, with an error in a change of substrate of 0.80 eV, against a bar of 0.40 and 1.71 for predicting no change", "least_change_taken_as_resolved": "0.8 eV"}}, "failed": {"a barrier's change between two metals on one substrate": "an error of 0.44 eV, against a bar of 0.40 and 0.38 for predicting no change", "work of separation": "an error in a change of 1.04 J/m², against a bar of 0.45 and 0.54 for predicting no change"}}, "known_limit": "Against measurements of liquid metals on crystals with a gap, this method's works of separation did worse than predicting no change. They are those of ideal, clean faces, and can be many times the measured ones, above all on diamond, SiC and nitrides.", "warnings": ["Nothing tests how far the two crystals would react in time, or whether this interface could be grown. Other faces, endings or oxygen contents can give very different values."], "caution": "Some of these results are doubtful; see the notes after them.", "substrate": {"formula": "SrCaSn", "space_group": "Pnma", "lattice_lengths_A": [8.417, 5.141, 9.607], "face": "(001)", "cells_in_the_ending": 1, "outer_planes_before_relaxing": "Sr, Sn at 0.7 Å, Ca at 1.1 Å, Ca at 2.4 Å", "on_the_relaxed_bare_face": "each element's outermost atom lies at a depth of 0.0 Å for Sr, 0.7 Å for Sn and 0.9 Å for Ca", "hse06_gap_eV": 0.62, "r2scan_rvv10_gap_without_spin_orbit_coupling_eV": 0.57, "spin_orbit_coupling_included": true, "bare_ionisation_energy_eV": 2.74, "bare_electron_affinity_eV": 2.12}, "film": {"formula": "TaN", "space_group": "P-6m2", "lattice_lengths_A": [2.931, 2.931, 2.881], "face": "(11-20)", "cells_in_the_ending": 1, "outer_planes_before_relaxing": "TaN, TaN at 1.5 Å, TaN at 2.9 Å", "on_the_relaxed_bare_face": "each element's outermost atom lies at a depth of 0.0 Å for Ta and 0.1 Å for N", "note": "The lattice lengths are the unstrained crystal's, and the bare levels the strained film's.", "bare_work_function_eV": 4.86}, "fit": "3 cells of TaN(11-20) on 1 of SrCaSn(001), with [1-100] along [010], in 43.3 Å² and 78 atoms; the film is strained by +1.3% and −2.6% in the plane and +0.2% along its normal", "values": {"electron_barrier_eV": 0.56, "hole_barrier_eV": 0.06, "work_of_separation_J_per_m2": 2.05, "shortest_distance_across_A": 2.51, "interface_dipole_eV": 2.18}, "standard_errors": {"electron_barrier_eV": 0.2, "hole_barrier_eV": 0.2, "interface_dipole_eV": 0.2}, "definitions": {"electron_barrier_eV": "The substrate's conduction edge less the Fermi level.", "hole_barrier_eV": "The Fermi level less the substrate's valence edge.", "work_of_separation_J_per_m2": "The energy to part the interface into two relaxed slabs, with the film still strained.", "shortest_distance_across_A": "The shortest distance between an atom of the substrate and one of the film.", "interface_dipole_eV": "How far joining raises the film's levels against the substrate's, from where a common vacuum level puts them.", "standard_errors": "Rough allowances for tied endings, a field in a slab, charge in r²SCAN's bands or a semimetal's gap on the k-mesh. They aren't statistical, and leave out the method's own error."}, "search": ["the learned potential PET-MAD, with D3's dispersion, relaxed 32 placings, and has a work of separation of 2.50 J/m² for this one", "SrCaSn ends, before relaxing and in one cell of its face, in Sr, Sn at 0.7 Å, Ca at 1.1 Å, Ca at 2.4 Å", "TaN ends, before relaxing and in one cell of its face, in TaN, TaN at 1.5 Å, TaN at 2.9 Å"], "other_endings": [], "bonding": "shortest distance across 2.51 Å (N–Sr, the film's atom first); contacts within 1.17 times their covalent radii and 0.7 Å of both atoms' shortest: N–Sr 2.3 per nm² at 2.51 Å, Ta–Sn 4.6 per nm² at 2.98–3.00 Å, Ta–Ca 4.6 per nm² at 3.26–3.48 Å", "structure": {"cell_A": [[5.141, 0.0, 0.0], [0.0, 8.417, 0.0], [0.0, 0.0, 48.0]], "symbols": "Sr Sn Ca Ca Sn Sr Sr Sn Ca Ca Sn Sr Sr Sn Ca Ca Sn Sr Sr Sn Ca Ca Sn Sr Sr Sn Ca Ca Sn Sr Ta N Ta N Ta N Ta N Ta N Ta N Ta N Ta N Ta N Ta N Ta N Ta N Ta N Ta N Ta N Ta N Ta N Ta N Ta N Ta N Ta N Ta N Ta N Ta N", "substrate_atoms": 30, "positions_from_the_learned_potential_A": [[3.86, 3.98, 6.66], [1.29, 2.07, 7.39], [1.28, 7.35, 7.49], [3.86, 1.18, 8.95], [3.85, 6.39, 9.22], [1.29, 4.06, 10.04], [1.29, 8.27, 11.29], [3.86, 2.22, 12.02], [3.86, 5.46, 12.39], [1.29, 2.95, 13.75], [1.29, 6.2, 14.13], [3.86, 0.18, 14.82], [3.86, 4.39, 16.12], [1.29, 1.99, 16.82], [1.29, 7.16, 17.2], [3.86, 1.25, 18.56], [3.86, 6.43, 18.93], [1.29, 4.03, 19.63], [1.29, 8.24, 20.93], [3.86, 2.22, 21.63], [3.86, 5.46, 22.0], [1.29, 2.95, 23.36], [1.29, 6.2, 23.73], [3.86, 0.18, 24.39], [3.84, 4.35, 25.75], [1.28, 1.9, 26.34], [1.31, 7.16, 26.88], [3.86, 1.13, 28.21], [3.92, 6.29, 28.6], [1.07, 3.92, 29.13], [0.93, 2.17, 41.34], [4.57, 3.57, 41.29], [3.64, 2.17, 40.0], [1.92, 3.57, 39.99], [1.05, 2.16, 38.49], [4.47, 3.57, 38.47], [3.62, 2.16, 37.03], [1.92, 3.57, 37.03], [1.05, 2.16, 35.56], [4.49, 3.56, 35.56], [3.62, 2.16, 34.11], [1.91, 3.56, 34.12], [1.06, 2.16, 32.6], [4.48, 3.57, 32.62], [3.54, 2.16, 31.25], [2.04, 3.57, 31.34], [0.93, 4.97, 41.34], [4.57, 6.37, 41.29], [3.64, 4.97, 40.0], [1.92, 6.37, 39.99], [1.05, 4.97, 38.49], [4.47, 6.37, 38.47], [3.62, 4.97, 37.03], [1.92, 6.37, 37.03], [1.05, 4.97, 35.56], [4.49, 6.37, 35.56], [3.62, 4.97, 34.11], [1.91, 6.37, 34.13], [1.07, 4.98, 32.61], [4.47, 6.37, 32.59], [3.55, 4.99, 31.22], [1.99, 6.36, 31.34], [0.93, 7.78, 41.34], [4.57, 0.76, 41.29], [3.64, 7.78, 40.0], [1.92, 0.76, 39.99], [1.05, 7.78, 38.49], [4.47, 0.76, 38.47], [3.62, 7.78, 37.03], [1.92, 0.76, 37.03], [1.05, 7.78, 35.55], [4.49, 0.76, 35.56], [3.62, 7.78, 34.09], [1.9, 0.76, 34.12], [1.06, 7.77, 32.59], [4.48, 0.75, 32.58], [3.5, 7.77, 31.16], [2.02, 0.76, 31.33]], "relaxed_positions_A": [[3.86, 3.98, 6.66], [1.29, 2.07, 7.39], [1.28, 7.35, 7.49], [3.86, 1.18, 8.95], [3.85, 6.39, 9.22], [1.29, 4.06, 10.04], [1.29, 8.27, 11.29], [3.86, 2.22, 12.02], [3.86, 5.46, 12.39], [1.29, 2.95, 13.75], [1.29, 6.2, 14.13], [3.86, 0.18, 14.82], [3.86, 4.39, 16.12], [1.29, 1.99, 16.82], [1.29, 7.16, 17.2], [3.86, 1.25, 18.56], [3.86, 6.43, 18.93], [1.29, 4.03, 19.63], [1.29, 8.24, 20.93], [3.86, 2.22, 21.63], [3.86, 5.46, 22.0], [1.29, 2.95, 23.36], [1.29, 6.2, 23.73], [3.86, 0.19, 24.39], [3.83, 4.35, 25.73], [1.29, 1.92, 26.35], [1.29, 7.19, 26.87], [3.88, 1.14, 28.19], [3.84, 6.31, 28.56], [1.06, 4.0, 29.04], [0.93, 2.15, 41.36], [4.57, 3.55, 41.3], [3.64, 2.15, 40.01], [1.92, 3.55, 40.0], [1.05, 2.15, 38.5], [4.48, 3.55, 38.49], [3.62, 2.15, 37.04], [1.92, 3.55, 37.04], [1.05, 2.15, 35.57], [4.49, 3.55, 35.58], [3.62, 2.15, 34.12], [1.9, 3.55, 34.11], [1.05, 2.15, 32.6], [4.5, 3.56, 32.65], [3.53, 2.14, 31.27], [2.02, 3.55, 31.32], [0.93, 4.96, 41.36], [4.57, 6.36, 41.3], [3.64, 4.96, 40.01], [1.92, 6.36, 40.0], [1.05, 4.95, 38.5], [4.48, 6.36, 38.49], [3.62, 4.96, 37.04], [1.92, 6.36, 37.04], [1.05, 4.95, 35.57], [4.49, 6.36, 35.57], [3.63, 4.96, 34.11], [1.9, 6.36, 34.11], [1.08, 4.96, 32.6], [4.5, 6.37, 32.6], [3.57, 4.93, 31.2], [1.99, 6.34, 31.33], [0.93, 7.76, 41.36], [4.57, 0.75, 41.3], [3.64, 7.76, 40.01], [1.92, 0.74, 40.0], [1.05, 7.76, 38.5], [4.48, 0.74, 38.49], [3.62, 7.76, 37.04], [1.92, 0.75, 37.04], [1.05, 7.76, 35.57], [4.48, 0.74, 35.58], [3.62, 7.76, 34.1], [1.9, 0.74, 34.11], [1.08, 7.75, 32.6], [4.5, 0.73, 32.62], [3.5, 7.79, 31.16], [2.0, 0.75, 31.32]], "largest_force_eV_per_A": 0.067}, "notes_on_the_results": {"warnings": ["The Fermi level has reached r²SCAN's own valence band, whose carriers hold it back, so the barriers are less sure. The edges are read just behind the relaxed atoms."]}, "run_times": ["structure search with the learned potential PET-MAD and D3 (78 atoms): 127 s on 16 vCPUs (AMD EPYC).", "r²SCAN+rVV10 potentials and edges of a bulk crystal in our DFT code (12 atoms): 11 s on 16 vCPUs (AMD EPYC).", "HSE06 band edges of a bulk crystal in our DFT code (12 atoms): 14 s on 16 vCPUs (AMD EPYC).", "r²SCAN+rVV10 relaxation of a slab in our DFT code, 3 runs (30 to 78 atoms): 48 to 184 s each on 16 vCPUs (AMD EPYC).", "r²SCAN+rVV10 single point of a slab in our DFT code, 3 runs (30 to 78 atoms): 40 to 195 s each on 16 vCPUs (AMD EPYC, Intel Xeon)."]}